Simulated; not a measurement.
{"reaction": "TaI5 + BCl3 → TaClI4 + BCl2I", "what": "Exchange of ligands in the gas: I on Ta changes places with Cl on the B of BCl3.", "about": "One reaction of two uncharged molecules in the gas. The first is a precursor for atomic layer or chemical vapour deposition, a fragment of one or the product of its earlier exchanges, and the other a co-reactant, etchant, by-product or radical that it may meet. Such reactions run where doses overlap, and are only analogues of those on a surface. The reaction was listed by rule, so the same pair may react faster in another way, and its molecules may never have been made. Each is taken as a monomer, though some, such as BH3 and many of Al's, dimerise. Formulas show which atoms are joined, and no multiple bonds.", "method": {"program": "PySCF 2.15.1, in Gaussian basis sets with density fitting. Elements beyond Kr have scalar-relativistic core potentials, and lighter ones no relativity.", "search": "The learned potential OrbMol-v2 searched each molecule's shapes, conformers and spins. It sought the path from random guesses with the bonds half made, and by drawing the free molecules together, and followed each saddle down on both sides. Isomers of one complex are taken to interconvert freely.", "structures": "The lowest few forms of each molecule and the lowest path's saddles were relaxed in ωB97X-D3(BJ), in def2-TZVP with def2-SVP on C and H. So were that path's intermediates, and the reactants' complex and the deepest one where the potential binds them by over 34 kJ/mol, in one whole spin. That functional also gave the harmonic vibrations (by finite differences), the dipoles, the Mayer bond orders and the Hirshfeld charges, whose free atoms are spherical, spin-restricted Hartree–Fock ones.", "energies": "Single points on those structures in def2-TZVPD, with no counterpoise correction. ωB97M-V is the main method, and each molecule has the spin that is lowest in it. Open shells are unrestricted, and so is a singlet saddle, pair's complex or molecule with a partly filled d shell, where ωB97X-D3(BJ) finds that lower. Those states were tested for stability only in that functional, from which the others start. The d⁰ molecules of Cr, Ru and Os were tested too, unless a doubt says otherwise, but are taken as open shells only where all four functionals prefer that by 8 kJ/mol or more, since exact exchange favours it. Other singlet molecules are restricted and untested. r²SCAN has no exact exchange, and usually puts barriers too low. Spin–orbit coupling is left out, but for the levels of free O, OH and halogen atoms, which are from separate first-order PBE0 runs in our DFT code.", "CCSD(T)": "On restricted Hartree–Fock orbitals with a frozen core, in def2-TZVPP, plus MP2's change on going to def2-QZVPP. It isn't extrapolated to a complete basis. Transition metals' outer s and p shells, and the d shells of Ga to Br and In to I, are correlated in these valence bases with no counterpoise correction, which overbinds their saddles and complexes (by up to 26 kJ/mol, or 39%, in a few tests in MP2).", "thermal_terms": "Ideal gases at 1 bar, of rigid rotors with unscaled harmonic vibrations, each in one conformer. The entropy of modes under about 100 cm⁻¹ is damped by Grimme's formula. All the methods share these terms.", "rates": "Transition-state theory from the free reactants over each saddle, with Eckart's tunnelling. That is in series with their meeting, as hard spheres 5 Å across, and with the products' parting, by detailed balance with such a meeting (or for a single product, with its falling apart at kT/h). They're forward rates, in the limit of high pressure, with any complex in a steady state. An error of 10 kJ/mol changes one eightfold at 300 °C. The shared entropies' error can be tenfold too, and isn't in the spread."}, "known_errors": ["Against measurements on small molecules, ωB97M-V missed three of our five marks. Its reaction enthalpies are off by 7 kJ/mol on average (8%) in 27 cases with no transition metal, which passed, and by 20 (24%) in 14 with one, which missed. Its 16 rates of abstraction are off threefold on average, which passed. Its 12 other rates are off twentyfold, and their changes between like cases by 106%, which missed. The worst are its only two of transition metals: Ti(NMe2)4 with NH3 is ten million times too slow, for no known reason, and Fe(CO)4 with H2, which changes spin, 20,000 times too fast. Its 20 activation energies are off by 7 kJ/mol (42%), which missed. In that order CCSD(T), which lacks that Ti case, is off by 6%, 16%, elevenfold, eightfold and 21%. Four more cases have no calculated rate. Nearly all the rates are of silanes and germanes, and none is of Mo, W, Ru, Rh or Ir, nor of an exchange between centres, a silylation, an addition to an oxo or a transfer of O.", "In 47 random cases with a rate, most of them small, a separate search from other random starts gave one over ten times higher in 1 (2%), by 300,000 times, and over ten times lower in 2.", "DFT refines only the potential's lowest saddle for a stage, unless that fails. "], "molecules": {"TaI5": {"spin": "singlet", "reacting_bonds": ["Ta–I 2.61 Å, order 1.26"], "charges_e": ["Ta +0.34"], "dipole_D": 0.01, "symmetry_number": 6}, "BCl3": {"spin": "singlet", "reacting_bonds": ["B–Cl 1.74 Å, order 1.33"], "charges_e": ["B +0.16"], "dipole_D": 0.0, "symmetry_number": 6}, "TaClI4": {"spin": "singlet", "reacting_bonds": ["Ta–Cl 2.31 Å, order 1.17"], "charges_e": ["Ta +0.38"], "dipole_D": 0.32, "symmetry_number": 3}, "BCl2I": {"spin": "singlet", "reacting_bonds": ["B–I 2.11 Å, order 1.32"], "charges_e": ["B +0.11"], "dipole_D": 0.08, "symmetry_number": 2}}, "reaction_enthalpy_at_298_K_kJ_mol": {"ωB97M-V": 9.5, "PW6B95-D3(BJ)": 16.8, "PBE0-D3(BJ)": 14.1, "r²SCAN-D4": 8.1, "CCSD(T)": 14.7, "range": "8.7 kJ/mol, 69% of their mean size", "signs": "agree"}, "of_which_zero_point_kJ_mol": -0.6, "reaction_entropy_at_298_K_J_mol_K": 20.5, "ωB97M-V_reaction_free_energy_at_1_bar_kJ_mol": {"100 °C": 1.6, "200 °C": -1.0, "300 °C": -3.6, "400 °C": -6.4}, "paths": [{"whole_spin": "singlet", "tries": 192, "path": "The lowest found. A lower one may exist.", "stages": [{"saddle_between": "the reactants' complex and an intermediate with both the old and the new bonds, by descents in DFT", "imaginary_mode_cm-1": "93i", "enthalpy_over_the_free_reactants_at_298_K_kJ_mol": {"ωB97M-V": 3.6, "PW6B95-D3(BJ)": -3.2, "PBE0-D3(BJ)": -0.8, "r²SCAN-D4": 11.8, "range": "15.0 kJ/mol, of values near zero", "signs": "differ"}, "of_which_zero_point_kJ_mol": 0.5, "entropy_at_298_K_J_mol_K": -173.1, "parting": ["Ta–I 2.74 Å, order 0.95", "B–Cl 1.83 Å, order 1.01"], "forming": ["Ta–Cl 2.75 Å, order 0.37", "B–I 2.73 Å, order 0.32"], "charge_on_the_first_reactants_atoms_e": 0.02, "structure_Å": "Ta 0.00 0.00 0.00; I 0.97 0.24 -2.43; I -1.85 -0.03 2.02; I 0.06 2.62 0.36; I 2.09 -0.56 1.38; I -0.76 -2.49 -0.47; Cl -4.22 2.07 0.49; B -3.58 0.52 -0.03; Cl -4.57 -0.91 -0.01; Cl -2.32 0.60 -1.35"}, {"saddle_between": "an intermediate with both the old and the new bonds and the products' complex, by descents in DFT", "imaginary_mode_cm-1": "175i", "enthalpy_over_the_free_reactants_at_298_K_kJ_mol": {"ωB97M-V": 13.2, "PW6B95-D3(BJ)": 8.9, "PBE0-D3(BJ)": 10.7, "r²SCAN-D4": 22.8, "range": "13.9 kJ/mol, 100% of their mean size", "signs": "agree"}, "of_which_zero_point_kJ_mol": -0.2, "entropy_at_298_K_J_mol_K": -167.3, "parting": ["Ta–I 2.96 Å, order 0.54", "B–Cl 2.45 Å, order 0.30"], "forming": ["Ta–Cl 2.40 Å, order 0.88", "B–I 2.20 Å, order 0.99"], "charge_on_the_first_reactants_atoms_e": 0.12, "structure_Å": "Ta 0.00 0.00 0.00; I 0.69 2.01 1.46; I 0.65 -2.03 1.54; I -0.85 -2.17 -1.82; I 2.30 -0.19 -1.31; I -2.52 -0.10 0.83; Cl -0.82 1.22 -1.90; B -1.62 -0.67 -3.24; Cl -0.68 -0.43 -4.68; Cl -3.33 -0.38 -3.19"}], "lowest_complexes_found": [{"what": "an intermediate with both the old and the new bonds", "enthalpy_over_the_free_reactants_at_298_K_kJ_mol": {"ωB97M-V": 4.9, "PW6B95-D3(BJ)": -1.2, "PBE0-D3(BJ)": -1.7, "r²SCAN-D4": 14.3, "range": "16.0 kJ/mol, of values near zero", "signs": "too near zero to tell"}, "entropy_at_298_K_J_mol_K": -161.5, "parting": ["Ta–I 2.83 Å, order 0.74", "B–Cl 1.92 Å, order 0.84"], "forming": ["Ta–Cl 2.60 Å, order 0.53", "B–I 2.33 Å, order 0.75"], "charge_on_the_first_reactants_atoms_e": 0.18}]}], "rates": {"°C": [100, 200, 300, 400], "log10_rate_constant_cm3_per_molecule_and_s": {"ωB97M-V": [-17.1, -16.7, -16.4, -16.2], "PW6B95-D3(BJ)": [-16.5, -16.2, -16.0, -15.8], "PBE0-D3(BJ)": [-16.8, -16.4, -16.1, -15.9], "r²SCAN-D4": [-18.5, -17.7, -17.2, -16.9], "range": [2.0, 1.5, 1.2, 1.1]}, "ωB97M-V_log10_chance_per_collision": [-7.5, -7.1, -6.8, -6.6], "ωB97M-V_limited_at_300_°C_by": "a saddle", "ωB97M-V_tunnelling_factor_at_the_highest_saddle": [1.0, 1.0, 1.0, 1.0]}, "run_times": ["search over shapes, conformers and spins, with the learned potential OrbMol-v2, 4 runs (4 to 6 atoms): 11 to 23 s each on 4 vCPUs (AMD EPYC).", "ωB97X-D3(BJ) relaxations and vibrations, and single points in four functionals, in PySCF, 3 runs (4 to 6 atoms): 74 to 1,245 s each on 8 vCPUs (AMD EPYC).", "ωB97X-D3(BJ) relaxations and vibrations, and single points in four functionals, in PySCF (4 atoms): 66 s on 4 vCPUs (AMD EPYC).", "search for a reaction's path, with the learned potential OrbMol-v2, 2 runs (10 atoms): 185 to 205 s each on 16 vCPUs (AMD EPYC, Intel Xeon).", "ωB97X-D3(BJ) saddle search and vibrations, and single points in four functionals, in PySCF, 2 runs (10 atoms): 7,272 to 7,534 s each on 16 vCPUs (Intel Xeon).", "ωB97X-D3(BJ) relaxation of a complex, its vibrations, and single points in four functionals, in PySCF (10 atoms): 3,778 s on 16 vCPUs (AMD EPYC).", "CCSD(T) in a triple-zeta basis, and MP2 in that and a quadruple-zeta one, in PySCF (6 atoms): 3,998 s on 32 vCPUs (AMD EPYC).", "CCSD(T) in a triple-zeta basis, and MP2 in that and a quadruple-zeta one, in PySCF (4 atoms): 63 s on 4 vCPUs (AMD EPYC).", "CCSD(T) in a triple-zeta basis, and MP2 in that and a quadruple-zeta one, in PySCF (6 atoms): 3,257 s on 16 vCPUs (AMD EPYC).", "CCSD(T) in a triple-zeta basis, and MP2 in that and a quadruple-zeta one, in PySCF (4 atoms): 91 s on 8 vCPUs (AMD EPYC)."]}